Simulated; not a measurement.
{"material": "P4/mmm TiAlN₂(110) [rock salt (100)] on P6₃mc BeO(10-10)", "family": "metals on semiconductors and insulators", "design": {"substrate": "BeO", "film": "TiAlN2", "fit": 1}, "method": "One abrupt interface between two stoichiometric slabs in vacuum, at 0 K, with the film strained to the substrate. Indices are on the axes of each space group's standard setting. Each crystal was relaxed beforehand in r²SCAN+rVV10 in VASP. The learned potential PET-MAD ranked its faces and endings, and with D3 chose the arrangement, and but for magnetic metals and some other magnets set the film's thinning and inner displacements and each slab's far face, which DFT holds as they are. r²SCAN+rVV10 in our DFT code (PAW, 480 eV, dipole correction) relaxed up to 6 Å on each side of the interface, and the same atoms of each slab alone, for up to three pairs of endings. The values are those of the pair with the highest work of separation less the cost of its two cuts, which is the potential's less what the bare slabs gain in DFT. Band edges are those of the unstrained bulk crystals in HSE06, plus any spin–orbit shift from r²SCAN in VASP, lined up by the atoms' potentials in each slab's middle, and followed to the interface along any field there.", "check_against_measurements": {"summary": "The barriers were compared with published measurements on 249 pairs, whatever face was measured and with a pair's two barriers related by its measured gap, and were 0.45 eV off for electrons and 0.53 for holes (root mean square), with the largest misses on wide gaps. Their differences between two substrates under one metal beat predicting none, though for electrons only narrowly without the gaps of over 5 eV, but those between two metals on one substrate didn't: they were 0.44 eV off against 0.38, though 70% of those measured at 0.2 eV or more had the right sign. The works were compared with those of 62 pairs, mostly from liquid drops on ceramics or glass and then raised by 28% (the median by which the solid metals' calculated surface energies exceed their liquids' measured surface tensions), and were 0.76 J/m² too high on average, most of all on nitrides, SiC and diamond, and their differences were worse than predicting none (1.04 against 0.54 J/m²). The dipole is unchecked. Where two metals' barriers were calculated to differ by 0.65 eV or more, the measured difference was typically a third of that, so a ranking of metals is the calculation's, and may not hold in real contacts. The 25 electron barriers that were calculated at 0.6 eV or less, with 1.5 eV or more for holes, were 0.5 eV too low on average. About a fifth of the library was added after this comparison: most of its magnets, ordered alloys and semimetals, every crystal of over 24 atoms, and those with Pr, Nd or a noble gas. Eleven electron barriers with those metals, seven of them Cr's, were then 0.77 eV off, or 0.43 without Cr on BN, which was 2.2 eV too low. Three more were stopped unfinished.", "properties": {"electron barrier": {"bar": "missed, with an error in a change of substrate of 0.63 eV, against a bar of 0.40 and 1.31 for predicting no change", "least_change_taken_as_resolved": "0.65 eV"}, "hole barrier": {"bar": "missed, with an error in a change of substrate of 0.80 eV, against a bar of 0.40 and 1.71 for predicting no change", "least_change_taken_as_resolved": "0.8 eV"}}, "failed": {"a barrier's change between two metals on one substrate": "an error of 0.44 eV, against a bar of 0.40 and 0.38 for predicting no change", "work of separation": "an error in a change of 1.04 J/m², against a bar of 0.45 and 0.54 for predicting no change"}}, "known_limit": "Against measurements of liquid metals on crystals with a gap, this method's works of separation did worse than predicting no change. They are those of ideal, clean faces, and can be many times the measured ones, above all on diamond, SiC and nitrides.", "warnings": ["TiAlN₂ is a small ordered cell, which stands for a crystal whose mixed atoms are usually disordered.", "Nothing tests how far the two crystals would react in time, or whether this interface could be grown. Other faces, endings or oxygen contents can give very different values."], "substrate": {"formula": "BeO", "space_group": "P6_3mc", "lattice_lengths_A": [2.689, 2.689, 4.366], "face": "(10-10)", "cells_in_the_ending": 1, "outer_planes_before_relaxing": "BeO, BeO at 0.8 Å, BeO at 2.3 Å", "on_the_relaxed_bare_face": "each element's outermost atom lies at a depth of 0.0 Å for O and 0.2 Å for Be", "hse06_gap_eV": 9.59, "r2scan_rvv10_gap_without_spin_orbit_coupling_eV": 8.51, "spin_orbit_coupling_included": false, "bare_ionisation_energy_eV": 8.47, "bare_electron_affinity_eV": -1.12}, "film": {"formula": "TiAlN2", "space_group": "P4/mmm", "lattice_lengths_A": [2.923, 2.923, 4.207], "face": "(110)", "cells_in_the_ending": 1, "outer_planes_before_relaxing": "TiAlN₂, TiAlN₂ at 2.1 Å", "on_the_relaxed_bare_face": "each element's outermost atom lies at a depth of 0.0 Å for N, 0.2 Å for Ti and 0.2 Å for Al", "note": "The lattice lengths are the unstrained crystal's, and the bare levels the strained film's.", "bare_work_function_eV": 2.55}, "fit": "2 cells of TiAlN₂(110) on 3 of BeO(10-10), with [001] along [0001], in 35.2 Å² and 132 atoms; the film is strained by +3.8% and −2.5% in the plane and −0.1% along its normal", "values": {"electron_barrier_eV": 3.92, "hole_barrier_eV": 5.68, "work_of_separation_J_per_m2": 1.19, "shortest_distance_across_A": 1.86, "interface_dipole_eV": -0.24}, "standard_errors": {}, "definitions": {"electron_barrier_eV": "The substrate's conduction edge less the Fermi level.", "hole_barrier_eV": "The Fermi level less the substrate's valence edge.", "work_of_separation_J_per_m2": "The energy to part the interface into two relaxed slabs, with the film still strained.", "shortest_distance_across_A": "The shortest distance between an atom of the substrate and one of the film.", "interface_dipole_eV": "How far joining raises the film's levels against the substrate's, from where a common vacuum level puts them."}, "search": ["the learned potential PET-MAD, with D3's dispersion, relaxed 32 placings, and has a work of separation of 1.64 J/m² for this one", "BeO ends, before relaxing and in one cell of its face, in BeO, BeO at 0.8 Å, BeO at 2.3 Å", "TiAlN₂ ends, before relaxing and in one cell of its face, in TiAlN₂, TiAlN₂ at 2.1 Å", "TiAlN₂'s indices are on its ordered cell's axes, and its (110) is the (100) face of its parent rock salt"], "other_endings": [], "bonding": "shortest distance across 1.86 Å (N–Be, the film's atom first); contacts within 1.17 times their covalent radii and 0.7 Å of both atoms' shortest: N–Be 5.7 per nm² at 1.86 Å, Al–O 5.7 per nm² at 1.98 Å, Ti–Be 2.8 per nm² at 2.78 Å", "structure": {"cell_A": [[0.0, 4.366, 0.0], [-8.066, 0.0, 0.0], [0.0, 0.0, 40.32]], "symbols": "Be O Be O Be O Be O Be O Be O Be O Be O Be O Be O Be O Be O Be O Be O Be O Be O Be O Be O Be O Be O Be O Be O Be O Be O Be O Be O Be O Be O Be O Be O Be O Be O Be O Be O Be O Be O Be O Be O Be O Be O Be O Be O Al Ti N N Al Ti N N Al Ti N N Al Ti N N Al Ti N N Al Ti N N Al Ti N N Al Ti N N Al Ti N N Al Ti N N Al Ti N N Al Ti N N", "substrate_atoms": 84, "positions_from_the_learned_potential_A": [[-2.69, 4.23, 6.78], [-2.69, 2.74, 6.55], [-4.03, 2.2, 7.19], [-4.04, 0.54, 7.25], [-4.03, 4.35, 8.88], [-4.03, 2.72, 8.85], [-2.69, 2.19, 9.6], [-2.69, 0.54, 9.6], [-2.69, 4.37, 11.16], [-2.69, 2.72, 11.16], [-4.03, 2.18, 11.93], [-4.03, 0.53, 11.93], [-4.03, 4.37, 13.49], [-4.03, 2.72, 13.49], [-2.69, 2.18, 14.26], [-2.69, 0.53, 14.26], [-2.69, 4.37, 15.82], [-2.69, 2.72, 15.82], [-4.03, 2.18, 16.59], [-4.03, 0.53, 16.59], [-4.01, 0.01, 18.13], [-3.99, 2.72, 18.18], [-5.34, 2.18, 18.83], [-5.35, 0.55, 18.85], [-2.69, 0.02, 20.67], [-2.69, 2.73, 20.82], [-4.19, 2.17, 21.34], [-4.17, 0.55, 21.33], [-0.0, 4.23, 6.78], [-0.0, 2.74, 6.55], [-1.35, 2.2, 7.19], [-1.35, 0.54, 7.25], [-1.34, 4.35, 8.88], [-1.35, 2.72, 8.85], [-0.0, 2.19, 9.6], [-0.0, 0.54, 9.6], [-0.0, 4.37, 11.16], [-0.0, 2.72, 11.16], [-1.34, 2.18, 11.93], [-1.34, 0.53, 11.93], [-1.34, 4.37, 13.49], [-1.34, 2.72, 13.49], [-0.0, 2.18, 14.26], [-0.0, 0.53, 14.26], [-0.0, 4.37, 15.82], [-0.0, 2.72, 15.82], [-1.34, 2.18, 16.59], [-1.34, 0.53, 16.59], [-1.37, 0.01, 18.13], [-1.39, 2.72, 18.18], [-2.69, 2.16, 18.96], [-2.69, 0.53, 19.04], [-8.05, 0.02, 20.39], [-0.01, 2.76, 20.4], [-1.19, 2.18, 21.34], [-1.21, 0.55, 21.33], [-5.38, 4.23, 6.78], [-5.38, 2.74, 6.55], [-6.72, 2.2, 7.19], [-6.72, 0.54, 7.25], [-6.72, 4.35, 8.88], [-6.72, 2.72, 8.85], [-5.38, 2.19, 9.6], [-5.38, 0.54, 9.6], [-5.38, 4.37, 11.16], [-5.38, 2.72, 11.16], [-6.72, 2.18, 11.93], [-6.72, 0.53, 11.93], [-6.72, 4.37, 13.49], [-6.72, 2.72, 13.49], [-5.38, 2.18, 14.26], [-5.38, 0.53, 14.26], [-5.38, 4.37, 15.82], [-5.38, 2.72, 15.82], [-6.72, 2.18, 16.59], [-6.72, 0.53, 16.59], [-6.72, 0.01, 18.1], [-6.72, 2.72, 18.15], [-0.04, 2.17, 18.83], [-0.03, 0.55, 18.85], [-5.4, 0.02, 20.39], [-5.37, 2.75, 20.41], [-6.72, 2.08, 20.72], [-6.72, 0.62, 20.95], [-2.68, 0.35, 33.54], [-0.67, 2.53, 33.55], [-2.69, 2.53, 33.77], [-0.67, 0.35, 33.57], [-0.67, 0.35, 31.56], [-2.69, 2.53, 31.54], [-0.67, 2.53, 31.6], [-2.69, 0.35, 31.54], [-2.68, 0.35, 29.51], [-0.67, 2.53, 29.54], [-2.69, 2.53, 29.51], [-0.67, 0.35, 29.52], [-0.66, 0.35, 27.48], [-2.69, 2.53, 27.47], [-0.67, 2.53, 27.48], [-2.69, 0.35, 27.5], [-2.68, 0.36, 25.46], [-0.67, 2.52, 25.43], [-2.69, 2.53, 25.44], [-0.66, 0.35, 25.47], [-0.73, 0.35, 23.19], [-2.69, 2.6, 23.51], [-0.7, 2.53, 23.14], [-2.69, 0.33, 23.56], [-6.72, 0.35, 33.54], [-4.7, 2.53, 33.55], [-6.72, 2.53, 33.77], [-4.7, 0.35, 33.57], [-4.7, 0.35, 31.56], [-6.72, 2.53, 31.54], [-4.7, 2.53, 31.6], [-6.72, 0.35, 31.54], [-6.72, 0.35, 29.51], [-4.7, 2.53, 29.54], [-6.72, 2.53, 29.51], [-4.7, 0.35, 29.52], [-4.71, 0.35, 27.48], [-6.72, 2.53, 27.46], [-4.7, 2.53, 27.48], [-6.72, 0.35, 27.49], [-6.72, 0.36, 25.43], [-4.7, 2.52, 25.43], [-6.72, 2.51, 25.41], [-4.71, 0.35, 25.47], [-4.65, 0.35, 23.19], [-6.72, 2.61, 23.48], [-4.68, 2.53, 23.14], [-6.72, 0.3, 23.51]], "relaxed_positions_A": [[-2.69, 4.23, 6.78], [-2.69, 2.74, 6.55], [-4.03, 2.2, 7.19], [-4.04, 0.54, 7.25], [-4.03, 4.35, 8.88], [-4.03, 2.72, 8.85], [-2.69, 2.19, 9.6], [-2.69, 0.54, 9.6], [-2.69, 4.37, 11.16], [-2.69, 2.72, 11.16], [-4.03, 2.18, 11.93], [-4.03, 0.53, 11.93], [-4.03, 4.37, 13.49], [-4.03, 2.72, 13.49], [-2.69, 2.18, 14.26], [-2.69, 0.53, 14.26], [-2.69, 4.37, 15.82], [-2.69, 2.72, 15.82], [-4.03, 2.18, 16.59], [-4.03, 0.53, 16.59], [-4.0, 0.01, 18.16], [-3.99, 2.72, 18.16], [-5.34, 2.18, 18.85], [-5.35, 0.54, 18.85], [-2.69, 0.01, 20.69], [-2.69, 2.71, 20.73], [-4.19, 2.17, 21.38], [-4.15, 0.54, 21.33], [-0.0, 4.23, 6.78], [-0.0, 2.74, 6.55], [-1.35, 2.2, 7.19], [-1.35, 0.54, 7.25], [-1.34, 4.35, 8.88], [-1.35, 2.72, 8.85], [-0.0, 2.19, 9.6], [0.0, 0.54, 9.6], [0.0, 4.37, 11.16], [0.0, 2.72, 11.16], [-1.34, 2.18, 11.93], [-1.34, 0.53, 11.93], [-1.34, 4.37, 13.49], [-1.34, 2.72, 13.49], [0.0, 2.18, 14.26], [0.0, 0.53, 14.26], [0.0, 4.37, 15.82], [0.0, 2.72, 15.82], [-1.34, 2.18, 16.59], [-1.34, 0.53, 16.59], [-1.38, 0.0, 18.16], [-1.39, 2.72, 18.16], [-2.69, 2.17, 19.02], [-2.69, 0.53, 19.03], [-8.05, 0.02, 20.42], [-0.01, 2.74, 20.4], [-1.19, 2.17, 21.38], [-1.22, 0.54, 21.33], [-5.38, 4.23, 6.78], [-5.38, 2.74, 6.55], [-6.72, 2.2, 7.19], [-6.72, 0.54, 7.25], [-6.72, 4.35, 8.88], [-6.72, 2.72, 8.85], [-5.38, 2.19, 9.6], [-5.38, 0.54, 9.6], [-5.38, 4.37, 11.16], [-5.38, 2.72, 11.16], [-6.72, 2.18, 11.93], [-6.72, 0.53, 11.93], [-6.72, 4.37, 13.49], [-6.72, 2.72, 13.49], [-5.38, 2.18, 14.26], [-5.38, 0.53, 14.26], [-5.38, 4.37, 15.82], [-5.38, 2.72, 15.82], [-6.72, 2.18, 16.59], [-6.72, 0.53, 16.59], [-6.72, 0.01, 18.13], [-6.72, 2.72, 18.13], [-0.04, 2.18, 18.85], [-0.03, 0.55, 18.85], [-5.39, 0.02, 20.42], [-5.37, 2.74, 20.4], [-6.72, 2.08, 20.79], [-6.72, 0.6, 20.95], [-2.69, 0.31, 33.62], [-0.67, 2.5, 33.64], [-2.69, 2.5, 33.85], [-0.67, 0.32, 33.65], [-0.67, 0.32, 31.65], [-2.69, 2.5, 31.63], [-0.67, 2.5, 31.69], [-2.69, 0.32, 31.62], [-2.69, 0.32, 29.6], [-0.67, 2.5, 29.63], [-2.69, 2.5, 29.6], [-0.67, 0.32, 29.61], [-0.67, 0.32, 27.54], [-2.69, 2.5, 27.51], [-0.67, 2.5, 27.56], [-2.69, 0.32, 27.57], [-2.69, 0.32, 25.51], [-0.67, 2.49, 25.48], [-2.69, 2.51, 25.51], [-0.67, 0.32, 25.54], [-0.73, 0.31, 23.23], [-2.69, 2.54, 23.58], [-0.7, 2.52, 23.14], [-2.69, 0.32, 23.6], [-6.72, 0.31, 33.62], [-4.71, 2.5, 33.64], [-6.72, 2.5, 33.85], [-4.71, 0.32, 33.65], [-4.7, 0.32, 31.65], [-6.72, 2.5, 31.63], [-4.71, 2.5, 31.69], [-6.72, 0.32, 31.62], [-6.72, 0.32, 29.6], [-4.71, 2.5, 29.63], [-6.72, 2.5, 29.6], [-4.7, 0.32, 29.61], [-4.71, 0.32, 27.54], [-6.72, 2.5, 27.5], [-4.71, 2.5, 27.56], [-6.72, 0.32, 27.56], [-6.72, 0.32, 25.46], [-4.71, 2.49, 25.48], [-6.72, 2.5, 25.47], [-4.71, 0.32, 25.54], [-4.65, 0.3, 23.23], [-6.72, 2.54, 23.53], [-4.67, 2.52, 23.14], [-6.72, 0.3, 23.54]], "largest_force_eV_per_A": 0.067}, "run_times": ["structure search with the learned potential PET-MAD and D3 (132 atoms): 201 s on 16 vCPUs (Intel Xeon).", "r²SCAN+rVV10 potentials and edges of a bulk crystal in our DFT code (4 atoms): 3 s on 16 vCPUs (AMD EPYC).", "HSE06 band edges of a bulk crystal in our DFT code (4 atoms): 4 s on 16 vCPUs (AMD EPYC).", "r²SCAN+rVV10 relaxation of a slab in our DFT code, 3 runs (48 to 132 atoms): 54 to 160 s each on 16 vCPUs (AMD EPYC, Intel Xeon).", "r²SCAN+rVV10 single point of a slab in our DFT code, 3 runs (48 to 132 atoms): 21 to 142 s each on 16 vCPUs (AMD EPYC, Intel Xeon)."]}